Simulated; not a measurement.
{"formula": "Y2CuGa3", "space_group": "Fmmm", "property": "plasma frequency and Fermi velocity", "method": {"name": "r²SCAN", "program": "The DFT code and BoltzTraP2 26.3.1", "known_error": "In our tests on 28 metals, its plasma frequencies missed the measured ones by 13% in the median and were mostly too high, most of all in the magnets Fe and FeSn, at 1.7 and 2.6 times the measured."}, "notes": ["BoltzTraP2 interpolated the bands from 8557 irreducible k-points. The sums over the Fermi surface are at 300 K, without spin–orbit coupling. The plasma frequency is Drude's, unscreened. All electrons are taken to have one mean free path λ, which isn't calculated. Correlations that make electrons heavier are left out."], "values": {"plasma_frequency_eV": 4.14, "rms_fermi_velocity_1e5_m_per_s": 5.32, "resistivity_times_mean_free_path_1e-16_ohm_m2": 16.3, "lowest_plasma_frequency_eV": 3.87, "highest_plasma_frequency_eV": 4.56, "resistivity_times_mean_free_path_along_best_axis_1e-16_ohm_m2": 12.7, "resistivity_times_mean_free_path_along_worst_axis_1e-16_ohm_m2": 19.4}, "structure": {"cell": {"a": 7.455, "b": 8.583, "c": 14.876}, "sites": [["Y", "8f", 0.25, 0.25, 0.25], ["Y", "8g", 0.2452, 0, 0], ["Cu", "8i", 0, 0, 0.1673], ["Ga", "8i", 0, 0, 0.3309], ["Ga", "16m", 0, 0.2473, 0.0848]], "relaxed_in": "r²SCAN", "starting_structure": "a guess, made by putting other elements into another crystal's structure, and relaxing or resizing it with learned potentials"}, "ground_state": {"method": "r²SCAN", "program": "dft", "energy_above_hull_meV_per_atom": 0, "magnetic_order": "none"}, "notes_on_the_results": {"notes": ["The plasma frequency is 4.56 eV along a, 3.94 along c and 3.87 along b, with a root mean square of 4.14. On their own k-mesh, these sums have 0.46 states per eV and atom at the Fermi level.", "The resistivity times λ is 12.7 × 10⁻¹⁶ Ω m² along a, 18.5 along b and 19.4 along c, with a harmonic mean of 16.3."]}, "run_times": {"this_property": ["r²SCAN single point with band energies, 17 runs (12 atoms, 192 k-points): from 10 s (bands at 65 k-points) to 63 s (bands at 1,427 k-points) on 16 vCPUs, summing to 9.2 min.", "BoltzTraP2, band interpolation and Boltzmann transport, 5 runs (12 atoms, 7 bands): from 3 s (65 irreducible k-points) to 49 s (2,735 irreducible k-points) on 4 vCPUs (AMD EPYC), summing to 70 s.", "BoltzTraP2, band interpolation and Boltzmann transport (12 atoms, 7 bands, 8,557 irreducible k-points): 4.2 min on 32 vCPUs (Intel Xeon).", "Together these used 4.8 vCPU-hours."]}}